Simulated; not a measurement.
{"formula": "BaPt2Se3", "space_group": "P4_12_12", "property": "Bader charges", "method": {"name": "r²SCAN+rVV10, with Bader's analysis of the density", "program": "our DFT code", "known_error": "In our tests on over 100 crystals, our DFT code's and VASP's mean charges of an element differed by 0.01 e in the median, and by about 0.3 e at most, in perchlorates, where our DFT code's match a calculation with all the electrons."}, "notes": ["Sites are numbered by element in the order of the structure's list, and are given only where an element's atoms differ by 0.05 e or more.", "A Bader charge is not an oxidation state: in a salt it's usually smaller, and in an alloy it also counts how the atoms share the space.", "Our own script averages the atoms' charges, and gives any maximum of the density on a bond between two like atoms of a non-metal or metalloid to those atoms.", "The values leave out spin–orbit coupling.", "The remaining notes are on the crystal's structure and ground state.", "The gap in r²SCAN+rVV10 is typically 20 to 30% too narrow, by our tests."], "values": {"mean_charges_e": {"Ba": 1.51, "Pt": -0.09, "Se": -0.44}, "charges_of_unlike_sites_e": {"Se1": -0.06, "Se2": -0.63}, "mean_basin_volumes_Å3": {"Ba": 29.4, "Pt": 24.0, "Se": 27.6}}, "structure": {"cell": {"a": 7.038, "c": 12.952}, "sites": [["Ba", "4a", 0.1522, 0.1522, 0], ["Pt", "8b", 0.0068, 0.249, 0.3752], ["Se", "4a", 0.7432, 0.7432, 0], ["Se", "8b", 0.1418, 0.2565, 0.7449]], "relaxed_in": "r²SCAN+rVV10", "starting_structure": "a guess, made by putting other elements into another crystal's structure, and relaxing or resizing it with learned potentials"}, "ground_state": {"method": "r²SCAN+rVV10", "program": "our DFT code", "energy_above_hull_meV_per_atom": 38, "magnetic_order": "none"}, "notes_on_the_results": {"notes": ["The remaining notes are on the crystal's structure and ground state.", "Another structure of this formula, one built by analogy with a form of BaPt₂S₃, in space group P4_12_12 too but with its atoms arranged differently, lies 32 meV per atom below the crystal."]}, "run_times": {"this_property": ["Our DFT code, r²SCAN+rVV10 single point with Bader charges (24 atoms, 64 k-points): 49 s on 16 vCPUs (Intel Xeon)."]}}